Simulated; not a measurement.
{"formula": "Zr5SiSb2", "space_group": "I4/mcm", "property": "orbital make-up of the electronic states", "method": {"name": "r²SCAN, with Löwdin's projections of the states", "program": "our DFT code", "known_error": "In our tests on 61 crystals, our DFT code and VASP agreed within 0.05 eV on a centre and 1 point on a share nine times in ten, but another choice of orbitals often changes a share by 10 to 60% of itself, and typically moves a centre by 0.1 eV, or by 0.3 for an early metal's d and 0.7 for a metal's p."}, "notes": ["Our DFT code projects the states on free atoms' orbitals, made orthogonal by Löwdin's method, and our own script averages over energy, so counts and shares are approximate.", "A shell's centre is the mean energy of the middle 80% of its filled states, over all its element's atoms, and its marks are the means around their 10% and 90% points. Its count includes its share of the bonds, so a formally empty shell has one too.", "Energies are from the Fermi level, and states are counted down to −17 eV. A shell may have gaps between its marks, so its centre is a mean and needn't be a level. Weight in a distant band can pull a mark far out, and the centre too.", "Densities of states are of both spins, and are converged to about 5%, except beside narrow peaks and in dips. Those at the Fermi level are averaged over about 0.1 eV, so beside a steep edge they take in its tail.", "The rest of the states lies in shells that aren't named, such as most elements' outer s, or in no orbital, as between the atoms. Most metals' empty p shells aren't projected on, so their neighbours' counts and shares take in part of that weight.", "These states are calculated without spin–orbit coupling, which would split Sb 5p."], "structure": {"cell": {"a": 11.082, "c": 5.47}, "sites": [["Zr", "4b", 0, 0.5, 0.25], ["Zr", "16k", 0.0745, 0.2078, 0], ["Si", "4a", 0, 0, 0.25], ["Sb", "8h", 0.1639, 0.6639, 0]], "relaxed_in": "r²SCAN", "starting_structure": "a guess, made by putting other elements into another crystal's structure, and relaxing or resizing it with learned potentials"}, "values": {"filled_shells": {"Zr 4d": {"electrons_per_atom": 3.2, "centre_eV": -1.91, "lower_mark_eV": -5.5, "upper_mark_eV": -0.4}, "Si 3p": {"electrons_per_atom": 2.9, "centre_eV": -3.32, "lower_mark_eV": -6.2, "upper_mark_eV": -1.9}, "Sb 5s": {"electrons_per_atom": 1.4, "centre_eV": -10.31, "lower_mark_eV": -10.9, "upper_mark_eV": -8.7}, "Sb 5p": {"electrons_per_atom": 3.6, "centre_eV": -3.7, "lower_mark_eV": -5.2, "upper_mark_eV": -2.3}}, "states_at_the_fermi_level_per_eV_per_atom": 0.58, "mean_states_per_eV_per_atom_in_ranges_from_the_fermi_level": {"−1.5 to 0 eV": 0.82, "−0.3 to 0 eV": 0.54, "0 to 0.3 eV": 0.68, "0 to 1.5 eV": 0.61}, "shares_at_the_fermi_level_percent": {"Zr 4d": 86, "Sb 5p": 4, "Si 3p": 2, "the rest": 8}, "states_at_the_fermi_level_per_eV_per_atom_of_its_element": {"Zr 4d": 0.8, "Si 3p": 0.087, "Sb 5s": 0.009, "Sb 5p": 0.089}}, "ground_state": {"method": "r²SCAN", "program": "our DFT code", "energy_above_hull_meV_per_atom": 0, "magnetic_order": "none"}, "notes_on_the_results": {"notes": ["Within 1.5 eV of the Fermi level the density of states, per eV and atom and averaged over about 0.1 eV, is highest (1.32) at −0.75 eV. It stays above half of that from −1.38 to −0.43 eV. Within 1.5 eV of the Fermi level it is lowest (0.44) at +0.75 eV."]}, "run_times": {"this_property": ["Our DFT code, r²SCAN single point with density of states (16 atoms, 7×7×7 k-mesh, 14×14×14 k-mesh for the density of states): 64 s on 16 vCPUs (AMD EPYC)."]}}